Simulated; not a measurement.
{"series": "Adsorption of the compounds SiX4 on AlN(0001), with NH₂ on three in four of the top Al atoms and NH₃ on the rest", "what_changes": "the ligands", "about": "These values are gathered from the members' own records, and the series may have further members that aren't given here. A pair of members is compared in the methods that have both. The methods disagree on it if two put it in opposite orders, each by more than any stated margin, and it's otherwise too close to tell if one is within that margin. Signs are counted likewise. A percentage is null where the mean size is within the margin. Agreement between methods doesn't show that they're right.", "quantities": [{"quantity": "adsorption energy, in eV", "methods_and_checks": ["Plane-wave PAW DFT, with one adsorbate in a periodic slab's cell. A learned potential proposed the poses, r²SCAN+rVV10 relaxed the best, and the other functionals took its lowest structure, which they relaxed again on metals and left as it was elsewhere, so another form may be lower in them. Each value is for the lowest structure found in which the adsorbate stays whole, counted from the clean slab and the free adsorbate, and is negative for binding. A member that reacted in every start, or in effect in its lowest structure, is missing. Reactions weren't searched for and no barrier was calculated, so a member with no remark on a lower product may be only metastable too. Members can also differ in their cell, as each one's coverage shows, and unlike surfaces in their slab's thickness and in how fully they're ended."], "members": [{"member": "SiH4", "note": "1.0 per nm²; no bond to the surface; its class is unchecked against measurements", "r²SCAN+rVV10": -0.23, "rev-vdW-DF2": -0.2, "RPBE-D3": -0.23, "HSE06-D3": -0.27, "ωB97M-V": -0.26}, {"member": "SiF4", "note": "1.0 per nm²; no bond to the surface; its class is unchecked against measurements", "r²SCAN+rVV10": -0.35, "rev-vdW-DF2": -0.24, "RPBE-D3": -0.3, "HSE06-D3": -0.3, "ωB97M-V": -0.36}, {"member": "SiCl4", "note": "1.0 per nm²; no bond to the surface; the search also met a lower product of a reaction, at -1.38 eV in r²SCAN+rVV10; its class is unchecked against measurements", "r²SCAN+rVV10": -0.4, "rev-vdW-DF2": -0.35, "RPBE-D3": -0.39, "HSE06-D3": -0.47, "ωB97M-V": -0.44}, {"member": "SiMe4", "note": "1.0 per nm²; no bond to the surface; its class is unchecked against measurements", "r²SCAN+rVV10": -0.35, "rev-vdW-DF2": -0.31, "RPBE-D3": -0.42, "HSE06-D3": -0.4, "ωB97M-V": -0.41}], "agreement": {"margin": 0.05, "all methods": {"on_each_member's_sign": {"agree": 4, "disagree": 0}, "on_each_pair's_order": {"agree": 2, "disagree": 0, "too_close_to_tell": 4}}, "rev-vdW-DF2 against r²SCAN+rVV10": {"on_each_member's_sign": {"agree": 4, "disagree": 0}, "on_each_pair's_order": {"agree": 2, "disagree": 0, "too_close_to_tell": 4}, "mean_difference": 0.0575, "mean_absolute_difference_as_percent_of_the_mean_size": 17.3, "mean_absolute_difference_in_changes_between_members_as_percent_of_their_mean_size": 49.0}, "RPBE-D3 against r²SCAN+rVV10": {"on_each_member's_sign": {"agree": 4, "disagree": 0}, "on_each_pair's_order": {"agree": 3, "disagree": 0, "too_close_to_tell": 3}, "mean_difference": -0.0025, "mean_absolute_difference_as_percent_of_the_mean_size": 9.8, "mean_absolute_difference_in_changes_between_members_as_percent_of_their_mean_size": 72.5}, "HSE06-D3 against r²SCAN+rVV10": {"on_each_member's_sign": {"agree": 4, "disagree": 0}, "on_each_pair's_order": {"agree": 2, "disagree": 0, "too_close_to_tell": 4}, "mean_difference": -0.0275, "mean_absolute_difference_as_percent_of_the_mean_size": 15.8, "mean_absolute_difference_in_changes_between_members_as_percent_of_their_mean_size": 72.5}, "ωB97M-V against r²SCAN+rVV10": {"on_each_member's_sign": {"agree": 4, "disagree": 0}, "on_each_pair's_order": {"agree": 3, "disagree": 0, "too_close_to_tell": 3}, "mean_difference": -0.035, "mean_absolute_difference_as_percent_of_the_mean_size": 10.5, "mean_absolute_difference_in_changes_between_members_as_percent_of_their_mean_size": 31.4}}}]}